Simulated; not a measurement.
{"property": "segregation of a dopant, solute or vacancy to a planar fault", "host": "TaSi2", "host_structure": "C40", "fault": "stacking fault on (0 0 0 1), with a shift of 1/6[2 -1 -1 0]", "guest": "Mn on a site of Ta", "series": ["Guests on sites of Ta at the stacking fault on (0 0 0 1), with a shift of 1/6[2 -1 -1 0] in C40 TaSi2"], "definition": "A segregation energy is that of the cell with the guest at a site, less that with it at the reference, 12.1 Å from the fault's middle. A negative one means that the fault binds the guest.", "method": "r²SCAN in our DFT code, with plane waves and PAW, in a fixed periodic cell of 144 sites, in which the faults lie 26 Å apart and the guest 9.6 Å from its images. The learned potential PET-MAD, which knows no charge, relaxed 15 starts, with the guest or its neighbours pushed off each site. r²SCAN relaxed every atom, from each ideal site, keeping each start's symmetry. The plane waves faded out smoothly about a cutoff of 480 eV, with Gaussian smearing of 0.2 eV, and energies are taken to zero width. It was relaxed on 3×3×1 k-points, and its energy is on 8×8×2. Our DFT code's search for lower electronic states ran on each final structure, on the coarser mesh, and included magnetic ones. PBEsol and RPBE repeated the main sites as single points on r²SCAN's structures, at 360 and 360 eV. The structures were scaled by 0.998 for PBEsol and 1.011 for RPBE, which brings the pure host to that functional's own volume. As one of a random few per cent, r²SCAN's single points were repeated in VASP 6.6.1, at 520 eV and from our DFT code's moments, on the coarser mesh and with our DFT code's change to the finer one added. There is no spin–orbit coupling, and no vibration or temperature. Neighbours are listed out to 3.11 Å, or to 1.22 times the nearest one's distance if that is more.", "known_errors": "These segregation energies haven't been checked against measurements. Wider or longer cells, or denser k-meshes, moved the energies of ten substitutional solutes in nonmagnetic elemental metals by 0.005 eV (5%) on average, and at most by 0.02. Larger cells weren't tried in compounds. A search with three times the starts and no symmetry changed one of 13 cases drawn at random, none of them an interstitial, by over 0.01 eV. That was Ni in TiN, by 0.06, which can leave its site in several directions. A metal's expansion is an estimate, corrected by the finer mesh's stress and a guessed stiffness, and can differ by 0.05 Å from its relaxed structure's.", "doubts": ["Some of these results are doubtful; see the notes after them."], "segregation_energy_on_the_site_nearest_the_fault's_middle_eV": {"r2SCAN": 0.353, "PBEsol": 0.297, "RPBE": 0.302, "r2SCAN in VASP": 0.354}, "agreement": "The methods agree on the sign. They span 0.057, or 17% of their mean size.", "lowest_site_near_the_fault": {"height_ang": -1.16, "segregation_energy_eV": {"r2SCAN": -0.116, "PBEsol": -0.078, "RPBE": -0.094, "r2SCAN in VASP": -0.116}}, "sites": [{"height_ang": 1.11, "segregation_energy_eV": {"r2SCAN": 0.353, "PBEsol": 0.297, "RPBE": 0.302, "r2SCAN in VASP": 0.354}, "r2SCAN": {"without_the_guest": {"neighbours_ang": "4 Si at 2.636, 4 Si at 2.745, 2 Si at 2.783", "bader_charge_e": 0.92}, "neighbours_ang": "2 Si at 2.569, 2 Si at 2.583, 2 Si at 2.734, 2 Si at 2.756, 2 Si at 2.793", "move_off_the_site_ang": 0.02, "bader_charge_e": 0.46, "moment_muB": 2.56, "segregation_on_the_coarser_mesh_eV": 0.365}}, {"height_ang": -1.16, "segregation_energy_eV": {"r2SCAN": -0.116, "PBEsol": -0.078, "RPBE": -0.094, "r2SCAN in VASP": -0.116}, "r2SCAN": {"without_the_guest": {"neighbours_ang": "2 Si at 2.582, 2 Si at 2.677, 2 Si at 2.698, 2 Si at 2.718, 2 Si at 2.861", "bader_charge_e": 0.93}, "neighbours_ang": "2 Si at 2.507, 2 Si at 2.636, 2 Si at 2.673, 2 Si at 2.707, 2 Si at 2.885", "move_off_the_site_ang": 0.01, "bader_charge_e": 0.45, "moment_muB": 2.55, "segregation_on_the_coarser_mesh_eV": -0.12}}, {"height_ang": -3.3, "segregation_energy_eV": {"r2SCAN": -0.022}, "r2SCAN": {"without_the_guest": {"neighbours_ang": "2 Si at 2.615, 2 Si at 2.623, 4 Si at 2.713, 2 Si at 2.849", "bader_charge_e": 0.95}, "neighbours_ang": "2 Si at 2.556, 2 Si at 2.563, 4 Si at 2.686, 2 Si at 2.865", "move_off_the_site_ang": 0.0, "bader_charge_e": 0.46, "moment_muB": 2.55, "segregation_on_the_coarser_mesh_eV": -0.029}}, {"height_ang": -12.06, "segregation_energy_eV": {"r2SCAN": -0.004}, "r2SCAN": {"without_the_guest": {"neighbours_ang": "4 Si at 2.604, 4 Si at 2.724, 2 Si at 2.825", "bader_charge_e": 0.94}, "neighbours_ang": "4 Si at 2.548, 4 Si at 2.695, 2 Si at 2.845", "move_off_the_site_ang": 0.0, "bader_charge_e": 0.47, "moment_muB": 2.55, "segregation_on_the_coarser_mesh_eV": -0.014}}, {"height_ang": 12.11, "role": "the reference", "stands_at_eV": 0.0, "r2SCAN": {"without_the_guest": {"neighbours_ang": "4 Si at 2.604, 4 Si at 2.724, 2 Si at 2.825", "bader_charge_e": 0.94}, "neighbours_ang": "4 Si at 2.549, 4 Si at 2.695, 2 Si at 2.843", "move_off_the_site_ang": 0.0, "bader_charge_e": 0.47, "moment_muB": 2.56}}], "change_in_the_fault's_energy_for_each_percent_of_those_sites_mJ_per_m2": {"about": "It's an estimate for dilute guests spread at random, with no segregation. One part sums the energies on the 3 atomic planes of Ta nearest the fault, and is uncertain by about 0.1, from the reference alone. The other is from the fault's own stress, as each per cent changes the lattice by −0.036%, taken as alike along all axes.", "r2SCAN": -0.1, "its_parts": {"from_the_sites": 1.7, "from_the_lattice": -1.9}}, "relaxation_volume_at_the_reference_from_the_cell's_pressure_r2SCAN_ang3": -4.7, "clean_fault_r2SCAN": {"energy_mJ_per_m2": 368, "expansion_along_the_normal_ang": 0.12, "volume_for_each_site_ang3": 14.46}, "perfect_crystal_r2SCAN": {"space_group": "P6_222 (180)", "unstrained_cell_to_which_the_indices_refer": {"a_ang": 4.776, "b_ang": 4.776, "c_ang": 6.558, "alpha": 90.0, "beta": 90.0, "gamma": 120.0}, "bulk_modulus_at_fixed_shape_and_sites_GPa": 196}, "structures_r2SCAN": {"about": "The atoms are those nearest the guest, in Å from it, with z along the fault's normal.", "cell_ang": [[9.552, 0.0, 0.0], [-4.776, 8.273, 0.0], [-1.194, 2.068, 26.35]], "at_a_height_of_1.11_ang": ["Mn 0.000 0.000 0.000", "Si 1.139 -0.734 2.181", "Si -1.140 0.736 2.181", "Si 1.140 -0.755 -2.191", "Si -1.143 0.753 -2.191", "Si 2.370 -1.361 0.001", "Si -2.372 1.359 0.000", "Si 2.395 1.363 0.002", "Si -2.396 -1.364 0.003", "Si -0.004 -2.793 -0.001", "Si 0.002 2.793 0.000", "Ta -1.192 -2.068 2.260", "Ta 1.192 2.070 2.260", "Ta 1.194 2.070 -2.280", "Ta -1.198 -2.073 -2.280", "Si -1.204 3.323 -2.228", "Si 1.201 -3.325 -2.228", "Si 1.216 -3.361 2.217", "Si -1.218 3.363 2.217", "Si 3.587 0.790 -2.233", "Si 3.603 0.763 2.220", "Si -3.590 -0.792 -2.232", "Si -3.604 -0.761 2.221", "Si -0.001 -1.285 -4.433", "Si -0.004 1.286 -4.434", "Si -0.071 1.408 4.413", "Si 0.069 -1.405 4.413", "Ta 3.573 -2.053 2.261", "Ta -3.573 2.056 2.261", "Ta 3.568 -2.051 -2.278"], "at_the_reference": ["Mn 0.000 0.000 0.000", "Si 0.042 1.355 2.158", "Si -1.152 -0.716 -2.157", "Si -0.040 -1.357 2.158", "Si 1.157 0.714 -2.157", "Si -2.302 -1.396 0.009", "Si 0.059 2.694 -0.006", "Si 2.306 1.395 0.009", "Si -0.055 -2.695 -0.006", "Si -2.460 1.421 0.001", "Si 2.464 -1.422 0.001", "Ta -1.193 2.071 -2.182", "Ta -2.391 -0.002 2.186", "Ta 1.198 -2.074 -2.182", "Ta 2.394 0.000 2.187", "Si 1.193 3.376 -2.187", "Si -1.188 -3.378 -2.187", "Si -2.329 -2.721 2.188", "Si 2.332 2.718 2.188", "Si -3.576 0.755 -2.183", "Si -2.442 2.719 2.184", "Si 3.580 -0.757 -2.183", "Si 2.445 -2.721 2.184", "Si -1.191 -0.760 4.371", "Si 1.194 0.757 4.371", "Si 0.061 1.414 -4.373", "Si -0.055 -1.416 -4.373", "Ta -3.563 -2.054 -2.171", "Ta -0.003 4.113 2.175", "Ta 3.567 2.052 -2.171"]}, "notes_on_the_results": {"doubts": ["In PBEsol the largest moments at the main sites are 0, 0 and 0.8 μB, unlike r²SCAN's, so its energies are of another magnetic state.", "In RPBE the largest moments at the main sites are 1.52, 1.49 and 1.68 μB, unlike r²SCAN's, so its energies are of another magnetic state."]}, "run_times": ["r²SCAN relaxation of the perfect crystal, in our DFT code (9 atoms): 55 s on 8 vCPUs (AMD EPYC).", "a search of a boundary's structures on the learned potential PET-MAD (36 atoms): 29 s on 16 vCPUs (AMD EPYC).", "r²SCAN relaxation of a fault, with single points of it and of the perfect crystal, in our DFT code (36 atoms): 494 s on 16 vCPUs (AMD EPYC).", "a search of a guest's sites and forms on the learned potential PET-MAD (144 atoms): 78 s on 16 vCPUs (AMD EPYC).", "r²SCAN runs of the wide cell without a guest, in our DFT code (144 atoms): 236 s on 32 vCPUs (Intel Xeon).", "r²SCAN runs of the wide cell without a guest, in our DFT code (144 atoms): 1,024 s on 16 vCPUs (Intel Xeon).", "r²SCAN relaxation and single point of a guest at one site, in our DFT code, 5 runs (144 atoms): 68 to 81 s each on one H100.", "PBEsol search for the perfect crystal's volume, in our DFT code (9 atoms): 19 s on 8 vCPUs (AMD EPYC).", "PBEsol single points on r²SCAN's structures, in our DFT code, 3 runs (144 atoms): 56 to 60 s each on one H100.", "RPBE search for the perfect crystal's volume, in our DFT code (9 atoms): 19 s on 8 vCPUs (AMD EPYC).", "RPBE single points on r²SCAN's structures, in our DFT code, 3 runs (144 atoms): 39 to 40 s each on one H100."]}